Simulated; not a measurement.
{"formula": "MgPtTeO6", "space_group": "P4_2nm", "property": "orbital make-up of the electronic states", "method": {"name": "r²SCAN, with Löwdin's projections of the states", "program": "our DFT code", "known_error": "In our tests on 61 crystals, our DFT code and VASP agreed within 0.05 eV on a centre and 1 point on a share nine times in ten, but another choice of orbitals often changes a share by 10 to 60% of itself, and typically moves a centre by 0.1 eV, or by 0.3 for an early metal's d and 0.7 for a metal's p."}, "notes": ["Our DFT code projects the states on free atoms' orbitals, made orthogonal by Löwdin's method, and our own script averages over energy, so counts and shares are approximate.", "A shell's centre is the mean energy of the middle 80% of its filled states, over all its element's atoms, and its marks are the means around their 10% and 90% points. Its count includes its share of the bonds, so a formally empty shell has one too.", "What a shell has below the lowest energy that is counted, as in the 2s bands of N, O and F, is left out, so its count can be short.", "Energies are from the valence-band top, and states are counted down to −12 eV, or −17 for Te 5s. A shell may have gaps between its marks, so its centre is a mean and needn't be a level. Weight in a distant band can pull a mark far out, and the centre too.", "The shares of the highest filled and the lowest empty state are means over any states that are degenerate with them. Those within 0.3 eV can differ, since a flatter band nearby can outweigh that state.", "The rest of the states lies in shells that aren't named, such as most elements' outer s, or in no orbital, as between the atoms. Most metals' empty p shells aren't projected on, so their neighbours' counts and shares take in part of that weight.", "These states are calculated without spin–orbit coupling, which would split Pt 5d and Te 5p."], "caution": "The crystal's structure or ground state is in some doubt; see the notes after the results.", "structure": {"cell": {"a": 4.604, "c": 9.237}, "sites": [["Mg", "2a", 0, 0, 0], ["Pt", "2a", 0, 0, 0.3313], ["Te", "2a", 0, 0, 0.6673], ["O", "4c", 0.1887, 0.1887, 0.5034], ["O", "4c", 0.1921, 0.1921, 0.8272], ["O", "4c", 0.201, 0.201, 0.165]], "relaxed_in": "r²SCAN", "starting_structure": "a guess, made by putting other elements into another crystal's structure, and relaxing or resizing it with learned potentials"}, "values": {"filled_shells": {"Pt 5d": {"electrons_per_atom": 7.6, "centre_eV": -3.83, "lower_mark_eV": -7.2, "upper_mark_eV": -0.6}, "Te 5s": {"electrons_per_atom": 0.7, "centre_eV": -10.74, "lower_mark_eV": -11.1, "upper_mark_eV": -6.6}, "Te 5p": {"electrons_per_atom": 1.3, "centre_eV": -6.54, "lower_mark_eV": -7.9, "upper_mark_eV": -3.2}, "O 2p": {"electrons_per_atom": 5.0, "centre_eV": -3.7, "lower_mark_eV": -7.2, "upper_mark_eV": -1.2}}, "shares_within_0.3_eV_of_the_valence_band_top_percent": {"O 2p": 64, "Pt 5d": 35, "the rest": 1}, "shares_within_0.3_eV_of_the_conduction_band_bottom_percent": {"O 2p": 36, "Pt 5d": 36, "Te 5s": 14, "Te 5p": 1, "the rest": 13}, "shares_of_the_highest_filled_state_percent": {"O 2p": 67, "Pt 5d": 33, "the rest": 1}, "shares_of_the_lowest_empty_state_percent": {"O 2p": 35, "Pt 5d": 34, "Te 5s": 16, "Te 5p": 1, "the rest": 13}}, "ground_state": {"method": "r²SCAN", "program": "our DFT code", "energy_above_hull_meV_per_atom": 0, "magnetic_order": "none"}, "notes_on_the_results": {"notes": ["The remaining notes are on the crystal's structure and ground state.", "In our tests on compounds of Rh, Ir, Pd, Pt or Au with oxygen or a halogen, so narrow a gap in r²SCAN was typically 45 to 65% narrower than HSE06's, which may itself be too wide."]}, "run_times": {"this_property": ["Our DFT code, r²SCAN single point with density of states (18 atoms, 108 k-points, 864-point k-mesh for the density of states): 26 s on 16 vCPUs (AMD EPYC)."]}}